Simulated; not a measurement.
{"formula": "TiPd2Au2", "space_group": "C2/m", "property": "plasma frequency and Fermi velocity", "method": {"name": "r²SCAN", "program": "The DFT code and BoltzTraP2 26.3.1", "known_error": "In our tests on 28 metals, its plasma frequencies missed the measured ones by 13% in the median and were mostly too high, most of all in the magnets Fe and FeSn, at 1.7 and 2.6 times the measured."}, "notes": ["BoltzTraP2 interpolated the bands from 694 irreducible k-points. The sums over the Fermi surface are at 300 K, without spin–orbit coupling. The plasma frequency is Drude's, unscreened. All electrons are taken to have one mean free path λ, which isn't calculated. Correlations that make electrons heavier are left out."], "values": {"plasma_frequency_eV": 3.93, "rms_fermi_velocity_1e5_m_per_s": 4.25, "resistivity_times_mean_free_path_1e-16_ohm_m2": 14.1, "lowest_plasma_frequency_eV": 3.7, "highest_plasma_frequency_eV": 4.28, "resistivity_times_mean_free_path_along_best_axis_1e-16_ohm_m2": 11.1, "resistivity_times_mean_free_path_along_worst_axis_1e-16_ohm_m2": 16.5}, "structure": {"cell": {"a": 8.945, "b": 3.88, "c": 6.342, "beta": 133.84}, "sites": [["Ti", "2a", 0, 0, 0], ["Pd", "4i", 0.4002, 0, 0.1893], ["Au", "4i", 0.2019, 0, 0.6051]], "relaxed_in": "r²SCAN", "starting_structure": "a guess, made by putting other elements into another crystal's structure, and relaxing or resizing it with learned potentials"}, "ground_state": {"method": "r²SCAN", "program": "dft", "energy_above_hull_meV_per_atom": 0, "magnetic_order": "none"}, "notes_on_the_results": {"notes": ["The plasma frequency is 4.28 eV along b, 3.79 at 17° from c and 3.70 at 17° from the normal to the bc plane, with a root mean square of 3.93. On their own k-mesh, these sums have 0.52 states per eV and atom at the Fermi level.", "The resistivity times λ is 11.1 × 10⁻¹⁶ Ω m² along b, 16.1 at 20° from c and 16.5 at 20° from the normal to the bc plane, with a harmonic mean of 14.1."]}, "run_times": {"this_property": ["r²SCAN single point with band energies, 2 runs (5 atoms, 600 k-points): 18 s (bands at 248 k-points) and 20 s (bands at 320 k-points) on 4 vCPUs (AMD EPYC).", "r²SCAN single point with band energies (5 atoms, 600 k-points, bands at 694 k-points): 9 s on 16 vCPUs (AMD EPYC).", "BoltzTraP2, band interpolation and Boltzmann transport, 2 runs (5 atoms, 3 bands): 5 s (248 irreducible k-points) and 6 s (694 irreducible k-points) on 4 vCPUs (AMD EPYC).", "Together these used 5.7 vCPU-minutes."]}}